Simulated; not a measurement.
{"series": "Adsorption of the radicals CH3, NH2, OH and F on a free monolayer of MoSe₂", "what_changes": "the element", "about": "These values are gathered from the members' own records, and the series may have further members that aren't given here. A pair of members is compared in the methods that have both. The methods disagree on it if two put it in opposite orders, each by more than any stated margin, and it's otherwise too close to tell if one is within that margin. Signs are counted likewise. A percentage is null where the mean size is within the margin. Agreement between methods doesn't show that they're right.", "quantities": [{"quantity": "adsorption energy, in eV", "methods_and_checks": ["Plane-wave PAW DFT, with one adsorbate in a periodic slab's cell. A learned potential proposed the poses, r²SCAN+rVV10 relaxed the best, and the other functionals took its lowest structure, which they relaxed again on metals and left as it was elsewhere, so another form may be lower in them. Each value is for the lowest structure found in which the adsorbate stays whole, counted from the clean slab and the free adsorbate, and is negative for binding. A member that reacted in every start, or in effect in its lowest structure, is missing. Reactions weren't searched for and no barrier was calculated, so a member with no remark on a lower product may be only metastable too. Members can also differ in their cell, as each one's coverage shows, and unlike surfaces in their slab's thickness and in how fully they're ended."], "members": [{"member": "NH2", "note": "0.7 per nm²; no bond to the surface; its class is unchecked against measurements", "r²SCAN+rVV10": -0.21, "rev-vdW-DF2": -0.28, "RPBE-D3": -0.24, "HSE06-D3": -0.23, "ωB97M-V": -0.17}, {"member": "OH", "note": "0.7 per nm²; O bonded to the surface's Se at 2.08 Å; the search also met a lower product of a reaction, at -0.80 eV in r²SCAN+rVV10; its class is unchecked against measurements; its own record has a doubt", "r²SCAN+rVV10": -0.6, "rev-vdW-DF2": -0.87, "RPBE-D3": -0.66, "HSE06-D3": -0.48, "ωB97M-V": -0.35}, {"member": "F", "note": "0.7 per nm²; F bonded to the surface's Se at 1.98 Å; its class is unchecked against measurements", "r²SCAN+rVV10": -1.58, "rev-vdW-DF2": -1.93, "RPBE-D3": -1.67, "HSE06-D3": -1.34, "ωB97M-V": -1.25}], "agreement": {"margin": 0.05, "all methods": {"on_each_member's_sign": {"agree": 3, "disagree": 0}, "on_each_pair's_order": {"agree": 3, "disagree": 0}}, "rev-vdW-DF2 against r²SCAN+rVV10": {"on_each_member's_sign": {"agree": 3, "disagree": 0}, "on_each_pair's_order": {"agree": 3, "disagree": 0}, "mean_difference": -0.23, "mean_absolute_difference_as_percent_of_the_mean_size": 28.9, "mean_absolute_difference_in_changes_between_members_as_percent_of_their_mean_size": 20.4}, "RPBE-D3 against r²SCAN+rVV10": {"on_each_member's_sign": {"agree": 3, "disagree": 0}, "on_each_pair's_order": {"agree": 3, "disagree": 0}, "mean_difference": -0.06, "mean_absolute_difference_as_percent_of_the_mean_size": 7.5, "mean_absolute_difference_in_changes_between_members_as_percent_of_their_mean_size": 4.4}, "HSE06-D3 against r²SCAN+rVV10": {"on_each_member's_sign": {"agree": 3, "disagree": 0}, "on_each_pair's_order": {"agree": 3, "disagree": 0}, "mean_difference": 0.113, "mean_absolute_difference_as_percent_of_the_mean_size": 15.9, "mean_absolute_difference_in_changes_between_members_as_percent_of_their_mean_size": 19.0}, "ωB97M-V against r²SCAN+rVV10": {"on_each_member's_sign": {"agree": 3, "disagree": 0}, "on_each_pair's_order": {"agree": 3, "disagree": 0}, "mean_difference": 0.207, "mean_absolute_difference_as_percent_of_the_mean_size": 25.9, "mean_absolute_difference_in_changes_between_members_as_percent_of_their_mean_size": 21.2}}}]}